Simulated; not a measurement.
{"material": "amorphous Mg₄₉Si₄₃La₈ oxynitride with 8% N", "family": "silicate, aluminate and oxynitride glasses", "design": {"Al": 0, "Mg": 49, "Sr": 0, "La": 8, "Y": 0, "Sc": 0, "Ta": 0, "Ti": 0, "nitrogen": 8}, "nominal_atomic_percent": {"Mg": 20.3, "Si": 17.82, "La": 3.31, "O": 53.88, "N": 4.68}, "method": "One small cell of this glass, which a learned potential quenched from the melt. r²SCAN in the DFT code relaxed the atoms without spin, in a cell whose volume the potential had set, and HSE06 was run on the result. A gap lies between a cell's highest filled and lowest empty levels at Γ, so tail and defect states count. The formation energy is from the elements' crystals and O₂ and N₂ molecules, with no correction. The quench is many orders of magnitude faster than any real melt's, and the glass has no hydrogen or pores, so a deposited film may be denser or lighter. This composition may crystallise, unmix or lose nitrogen when it is really melted.", "check_against_measurements": "None of these values has been checked against measurements.", "atoms_in_the_cell": {"La": 3, "Mg": 16, "N": 3, "O": 44, "Si": 14}, "shows_crystalline_order": false, "formation_energy_ev_per_atom": -2.874, "r2scan_gap_ev": 3.261, "hse06_gap_ev": 4.201, "relaxation": {"converged": true, "steps": 7, "energy_change_ev": -0.119, "largest_force_left_ev_per_angstrom": 0.032}, "structure_from_the_learned_potential": {"cubic_cell_side_angstrom": 10.034, "positions_angstrom": {"La": [[8.151, 0.512, 2.161], [3.254, 3.182, 8.688], [1.882, 5.863, 5.168]], "Mg": [[0.221, 0.918, 7.949], [9.067, 2.358, 4.807], [8.449, 9.766, 5.624], [7.802, 7.089, 1.201], [5.691, 0.92, 4.41], [9.901, 4.191, 2.573], [0.353, 8.759, 9.895], [2.713, 7.801, 2.052], [7.486, 4.068, 1.333], [6.083, 6.116, 5.839], [5.147, 1.979, 1.202], [1.289, 0.021, 5.132], [8.445, 6.897, 7.043], [1.555, 1.807, 2.901], [3.813, 6.811, 9.496], [4.954, 0.148, 7.444]], "N": [[2.524, 8.492, 5.82], [3.883, 8.727, 8.408], [8.275, 5.522, 2.518]], "O": [[2.197, 6.814, 8.144], [8.009, 8.786, 7.263], [9.513, 8.539, 1.735], [7.09, 2.062, 0.444], [5.135, 9.458, 5.576], [1.107, 2.164, 9.21], [3.069, 6.018, 1.166], [4.078, 0.978, 9.874], [9.39, 3.703, 0.717], [6.553, 4.638, 4.607], [6.774, 5.4, 0.127], [2.409, 1.657, 4.651], [9.295, 4.348, 4.661], [2.804, 3.909, 6.148], [4.795, 2.703, 4.72], [4.532, 8.509, 0.941], [1.287, 7.15, 3.221], [4.369, 6.752, 5.439], [6.185, 3.368, 8.428], [3.746, 3.402, 0.996], [6.774, 8.309, 2.517], [9.619, 8.819, 4.459], [6.793, 0.785, 8.214], [7.853, 6.654, 5.176], [2.195, 8.984, 0.511], [0.186, 6.128, 6.791], [4.208, 4.819, 3.244], [9.688, 2.122, 2.934], [7.575, 1.027, 4.455], [9.734, 6.977, 9.25], [8.751, 2.776, 8.399], [5.41, 0.478, 2.488], [3.867, 1.689, 6.929], [0.9, 4.585, 8.785], [6.887, 5.807, 7.55], [1.448, 9.782, 3.042], [7.112, 8.524, 9.854], [1.828, 4.013, 2.673], [9.89, 1.077, 6.072], [4.143, 8.375, 3.419], [9.055, 0.147, 9.351], [1.178, 9.272, 8.006], [4.543, 5.255, 8.664], [6.148, 3.129, 2.511]], "Si": [[4.063, 8.306, 5.116], [3.173, 4.593, 1.942], [7.261, 2.235, 8.888], [0.686, 6.144, 8.318], [0.385, 8.515, 3.108], [5.439, 3.871, 3.72], [3.369, 2.499, 5.61], [2.451, 8.425, 7.523], [7.738, 9.433, 8.729], [3.608, 9.478, 9.908], [8.108, 5.412, 4.159], [10.026, 3.317, 9.362], [6.15, 5.038, 8.738], [5.318, 8.889, 2.341]]}}, "structure_relaxed_by_dft": {"cubic_cell_side_angstrom": 10.034, "positions_angstrom": {"La": [[8.163, 0.566, 2.189], [3.245, 3.203, 8.686], [1.816, 5.814, 5.102]], "Mg": [[0.202, 0.884, 7.941], [9.096, 2.389, 4.85], [8.448, 9.76, 5.609], [7.773, 7.108, 1.218], [5.693, 0.931, 4.433], [9.918, 4.183, 2.561], [0.33, 8.729, 9.87], [2.736, 7.816, 2.05], [7.493, 4.096, 1.335], [6.11, 6.107, 5.827], [5.144, 1.99, 1.234], [1.28, 10.021, 5.123], [8.446, 6.896, 7.05], [1.582, 1.761, 2.913], [3.829, 6.802, 9.492], [4.96, 0.137, 7.441]], "N": [[2.523, 8.486, 5.824], [3.877, 8.739, 8.406], [8.303, 5.538, 2.518]], "O": [[2.195, 6.812, 8.194], [8.006, 8.788, 7.249], [9.506, 8.572, 1.7], [7.056, 2.086, 0.438], [5.148, 9.448, 5.581], [1.1, 2.163, 9.157], [3.101, 6.023, 1.178], [4.069, 0.981, 9.895], [9.406, 3.668, 0.715], [6.6, 4.62, 4.629], [6.733, 5.373, 0.121], [2.441, 1.622, 4.657], [9.353, 4.385, 4.658], [2.784, 3.889, 6.153], [4.801, 2.712, 4.73], [4.516, 8.53, 0.968], [1.273, 7.162, 3.187], [4.391, 6.743, 5.472], [6.141, 3.35, 8.403], [3.706, 3.388, 1.048], [6.761, 8.333, 2.525], [9.608, 8.892, 4.386], [6.783, 0.775, 8.207], [7.879, 6.665, 5.169], [2.175, 8.964, 0.49], [0.205, 6.155, 6.76], [4.271, 4.843, 3.246], [9.722, 2.126, 2.974], [7.575, 1.074, 4.484], [9.685, 6.969, 9.189], [8.719, 2.768, 8.401], [5.376, 0.488, 2.529], [3.863, 1.681, 6.94], [0.878, 4.586, 8.762], [6.901, 5.788, 7.543], [1.49, 9.769, 3.011], [7.087, 8.484, 9.808], [1.85, 4.107, 2.763], [9.9, 1.061, 6.069], [4.137, 8.358, 3.443], [9.034, 0.13, 9.349], [1.153, 9.234, 8.008], [4.533, 5.253, 8.635], [6.18, 3.117, 2.535]], "Si": [[4.074, 8.285, 5.141], [3.197, 4.615, 1.985], [7.228, 2.232, 8.88], [0.682, 6.149, 8.299], [0.39, 8.536, 3.06], [5.478, 3.873, 3.739], [3.377, 2.492, 5.614], [2.437, 8.407, 7.525], [7.732, 9.415, 8.72], [3.591, 9.476, 9.913], [8.144, 5.427, 4.154], [10.007, 3.312, 9.341], [6.136, 5.023, 8.719], [5.306, 8.901, 2.37]]}}, "run_times": ["a learned potential's quench at 7 K/ps in LAMMPS, 4 melts to a run, 4 runs (398 to 401 atoms): 3,620 to 4,806 s each on 4 vCPUs (AMD EPYC, Intel Xeon).", "a learned potential's quench of 6 small cells in LAMMPS (82 atoms): 307 s on 4 vCPUs (AMD EPYC).", "r²SCAN relaxation, 6 runs (77 to 82 atoms): 19 to 91 s each on 16 vCPUs (AMD EPYC).", "r²SCAN single point, 6 runs (77 to 82 atoms): 5 to 11 s each on 16 vCPUs (AMD EPYC, Intel Xeon).", "HSE06 single point, 6 runs (77 to 82 atoms): 11 to 69 s each on 16 vCPUs (AMD EPYC, Intel Xeon)."]}